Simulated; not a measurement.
{"reaction": "TiH2Cl2 + H2 → TiH3Cl + HCl", "what": "Hydrogenolysis in the gas: one H of H2 takes the place of Cl on Ti, and that leaves with the other.", "about": "One reaction of two uncharged molecules in the gas. The first is a precursor for atomic layer or chemical vapour deposition, a fragment of one or the product of its earlier exchanges, and the other a co-reactant, etchant, by-product or radical that it may meet. Such reactions run where doses overlap, and are only analogues of those on a surface. The reaction was listed by rule, so the same pair may react faster in another way, and its molecules may never have been made. Each is taken as a monomer, though some, such as BH3 and many of Al's, dimerise. Formulas show which atoms are joined, and no multiple bonds.", "method": {"program": "PySCF 2.15.1, in Gaussian basis sets with density fitting. Elements beyond Kr have scalar-relativistic core potentials, and lighter ones no relativity.", "search": "The learned potential OrbMol-v2 searched each molecule's shapes, conformers and spins. It sought the path from random guesses with the bonds half made, and by drawing the free molecules together, and followed each saddle down on both sides. Isomers of one complex are taken to interconvert freely.", "structures": "The lowest few forms of each molecule and the lowest path's saddles were relaxed in ωB97X-D3(BJ), in def2-TZVP with def2-SVP on C and H. So were that path's intermediates, and the reactants' complex and the deepest one where the potential binds them by over 34 kJ/mol, in one whole spin. That functional also gave the harmonic vibrations (by finite differences), the dipoles, the Mayer bond orders and the Hirshfeld charges, whose free atoms are spherical, spin-restricted Hartree–Fock ones.", "energies": "Single points on those structures in def2-TZVPD, with no counterpoise correction. ωB97M-V is the main method, and each molecule has the spin that is lowest in it. Open shells are unrestricted, and so is a singlet saddle, pair's complex or molecule with a partly filled d shell, where ωB97X-D3(BJ) finds that lower. Those states were tested for stability only in that functional, from which the others start. The d⁰ molecules of Cr, Ru and Os were tested too, unless a doubt says otherwise, but are taken as open shells only where all four functionals prefer that by 8 kJ/mol or more, since exact exchange favours it. Other singlet molecules are restricted and untested. r²SCAN has no exact exchange, and usually puts barriers too low. Spin–orbit coupling is left out, but for the levels of free O, OH and halogen atoms, which are from separate first-order PBE0 runs in our DFT code.", "CCSD(T)": "On restricted Hartree–Fock orbitals with a frozen core, in def2-TZVPP, plus MP2's change on going to def2-QZVPP. It isn't extrapolated to a complete basis. Transition metals' outer s and p shells, and the d shells of Ga to Br and In to I, are correlated in these valence bases with no counterpoise correction, which overbinds their saddles and complexes (by up to 26 kJ/mol, or 39%, in a few tests in MP2).", "thermal_terms": "Ideal gases at 1 bar, of rigid rotors with unscaled harmonic vibrations, each in one conformer. The entropy of modes under about 100 cm⁻¹ is damped by Grimme's formula. All the methods share these terms.", "rates": "Transition-state theory from the free reactants over each saddle, with Eckart's tunnelling. That is in series with their meeting, as hard spheres 5 Å across, and with the products' parting, by detailed balance with such a meeting (or for a single product, with its falling apart at kT/h). They're forward rates, in the limit of high pressure, with any complex in a steady state. An error of 10 kJ/mol changes one eightfold at 300 °C. The shared entropies' error can be tenfold too, and isn't in the spread."}, "known_errors": ["Against measurements on small molecules, ωB97M-V missed three of our five marks. Its reaction enthalpies are off by 7 kJ/mol on average (8%) in 27 cases with no transition metal, which passed, and by 20 (24%) in 14 with one, which missed. Its 16 rates of abstraction are off threefold on average, which passed. Its 12 other rates are off twentyfold, and their changes between like cases by 106%, which missed. The worst are its only two of transition metals: Ti(NMe2)4 with NH3 is ten million times too slow, for no known reason, and Fe(CO)4 with H2, which changes spin, 20,000 times too fast. Its 20 activation energies are off by 7 kJ/mol (42%), which missed. In that order CCSD(T), which lacks that Ti case, is off by 6%, 16%, elevenfold, eightfold and 21%. Four more cases have no calculated rate. Nearly all the rates are of silanes and germanes, and none is of Mo, W, Ru, Rh or Ir, nor of an exchange between centres, a silylation, an addition to an oxo or a transfer of O.", "In 47 random cases with a rate, most of them small, a separate search from other random starts gave one over ten times higher in 1 (2%), by 300,000 times, and over ten times lower in 2.", "DFT refines only the potential's lowest saddle for a stage, unless that fails. "], "molecules": {"TiH2Cl2": {"spin": "singlet", "reacting_bonds": ["Ti–Cl 2.16 Å, order 1.14"], "dipole_D": 0.38, "symmetry_number": 2}, "H2": {"spin": "singlet", "reacting_bonds": ["H–H 0.76 Å, order 1.00"], "dipole_D": 0.0, "symmetry_number": 2}, "TiH3Cl": {"spin": "singlet", "reacting_bonds": ["Ti–H 1.68 Å, order 0.97"], "dipole_D": 0.77, "symmetry_number": 3}, "HCl": {"spin": "singlet", "reacting_bonds": ["H–Cl 1.28 Å, order 0.99"], "dipole_D": 1.26, "symmetry_number": 1}}, "reaction_enthalpy_at_298_K_kJ_mol": {"ωB97M-V": 189.7, "PW6B95-D3(BJ)": 199.4, "PBE0-D3(BJ)": 196.4, "r²SCAN-D4": 209.9, "CCSD(T)": 203.2, "range": "20.2 kJ/mol, 10% of their mean size", "signs": "agree"}, "of_which_zero_point_kJ_mol": 1.8, "reaction_entropy_at_298_K_J_mol_K": 18.8, "ωB97M-V_reaction_free_energy_at_1_bar_kJ_mol": {"100 °C": 182.6, "200 °C": 180.7, "300 °C": 179.0, "400 °C": 177.3}, "paths": [{"whole_spin": "singlet", "tries": 64, "path": "The lowest found. A lower one may exist.", "stages": [{"no_barrier": "On the potential the free products can fall together into the reactants' complex with no barrier. ωB97X-D3(BJ) single points at 18 places on that approach, from +0 to -227 kJ/mol over those molecules in their lowest spins, show none over 4 kJ/mol, though one between two of them wouldn't show, and that functional and basis tend to bind more than ωB97M-V does."}], "lowest_complexes_found": [{"what": "the products' complex", "enthalpy_over_the_free_reactants_at_298_K_kJ_mol": {"ωB97M-V": 166.0, "PW6B95-D3(BJ)": 173.5, "PBE0-D3(BJ)": 167.4, "r²SCAN-D4": 177.7, "range": "11.7 kJ/mol, 7% of their mean size", "signs": "agree"}, "entropy_at_298_K_J_mol_K": -98.9, "parting": ["Ti–Cl 2.63 Å, order 0.35", "H–H 2.94 Å, order 0.00"], "forming": ["Ti–H 1.69 Å, order 0.97", "H–Cl 1.29 Å, order 0.95"], "charge_on_the_first_reactants_atoms_e": -0.02}]}], "rates": {"no_saddle": "The methods enter only by the reaction's free energy, so their agreement says nothing of the rate's error.", "°C": [100, 200, 300, 400], "log10_rate_constant_cm3_per_molecule_and_s": {"ωB97M-V": [-34.9, -29.3, -25.6, -23.0], "PW6B95-D3(BJ)": [-36.3, -30.3, -26.5, -23.8], "PBE0-D3(BJ)": [-35.9, -30.0, -26.2, -23.5], "r²SCAN-D4": [-37.7, -31.5, -27.4, -24.6], "CCSD(T)": [-36.8, -30.8, -26.8, -24.0], "range": [2.8, 2.2, 1.8, 1.6]}, "ωB97M-V_log10_chance_per_collision": [-26.1, -20.5, -16.9, -14.3], "ωB97M-V_limited_at_300_°C_by": "the products' parting, so this is only a ceiling, and the need to line up can make the real rate far lower"}, "run_times": ["search over shapes, conformers and spins, with the learned potential OrbMol-v2, 4 runs (2 to 5 atoms): 10 to 13 s each on 4 vCPUs (AMD EPYC, Intel Xeon).", "ωB97X-D3(BJ) relaxations and vibrations, and single points in four functionals, in PySCF, 4 runs (2 to 5 atoms): 8 to 83 s each on 4 vCPUs (AMD EPYC, Intel Xeon).", "search for a reaction's path, with the learned potential OrbMol-v2 (7 atoms): 102 s on 16 vCPUs (Intel Xeon).", "ωB97X-D3(BJ) single points along a path, in PySCF (7 atoms): 118 s on 4 vCPUs (AMD EPYC).", "ωB97X-D3(BJ) relaxation of a complex, its vibrations, and single points in four functionals, in PySCF (7 atoms): 191 s on 4 vCPUs (AMD EPYC).", "CCSD(T) in a triple-zeta basis, and MP2 in that and a quadruple-zeta one, in PySCF, 4 runs (2 to 5 atoms): 4 to 156 s each on 4 vCPUs (AMD EPYC)."]}